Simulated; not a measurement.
{"formula": "Ra3Tc2O8", "space_group": "R-3m", "property": "orbital make-up of the electronic states", "method": {"name": "r²SCAN, with Löwdin's projections of the states", "program": "our DFT code", "known_error": "In our tests on 61 crystals, our DFT code and VASP agreed within 0.05 eV on a centre and 1 point on a share nine times in ten, but another choice of orbitals often changes a share by 10 to 60% of itself, and typically moves a centre by 0.1 eV, or by 0.3 for an early metal's d and 0.7 for a metal's p."}, "notes": ["Our DFT code projects the states on free atoms' orbitals, made orthogonal by Löwdin's method, and our own script averages over energy, so counts and shares are approximate.", "A shell's centre is the mean energy of the middle 80% of its filled states, over all its element's atoms, and its marks are the means around their 10% and 90% points. Its count includes its share of the bonds, so a formally empty shell has one too.", "What a shell has below the lowest energy that is counted, as in the 2s bands of N, O and F, is left out, so its count can be short.", "Energies are from the valence-band top, and states are counted down to −12 eV. A shell may have gaps between its marks, so its centre is a mean and needn't be a level. Weight in a distant band can pull a mark far out, and the centre too.", "The shares of the highest filled and the lowest empty state are means over any states that are degenerate with them. Those within 0.3 eV can differ, since a flatter band nearby can outweigh that state.", "The rest of the states lies in shells that aren't named, such as most elements' outer s, or in no orbital, as between the atoms. Most metals' empty p shells aren't projected on, so their neighbours' counts and shares take in part of that weight.", "The empty d shell of Ra is projected on for the shares, and not for the counts.", "The d shell of Ra is wide enough to take in part of the neighbours' states, so its weight in the filled states can be too high.", "The values leave out spin–orbit coupling.", "The remaining notes are on the crystal's structure and ground state.", "Nearly all the compounds of Ra from which the hull is built are copies of like elements' compounds, so a missing competing phase is likelier than usual.", "r²SCAN can choose the wrong magnetic order, or give one to a crystal that really has none."], "caution": "The crystal's structure or ground state is in some doubt; see the notes after the results.", "values": {"filled_shells": {"Tc 4d": {"electrons_per_atom": 4.7, "centre_eV": -5.08, "lower_mark_eV": -6.5, "upper_mark_eV": -0.1}, "O 2p": {"electrons_per_atom": 5.0, "centre_eV": -4.47, "lower_mark_eV": -6.3, "upper_mark_eV": -2.8}}, "shares_within_0.3_eV_of_the_valence_band_top_percent": {"Tc 4d": 51, "O 2p": 43, "Ra 6d": 3, "the rest": 3}, "shares_within_0.3_eV_of_the_conduction_band_bottom_percent": {"Tc 4d": 63, "O 2p": 28, "Ra 6d": 6, "the rest": 4}, "shares_of_the_highest_filled_state_percent": {"Tc 4d": 50, "O 2p": 46, "Ra 6d": 2, "the rest": 2}, "shares_of_the_lowest_empty_state_percent": {"Tc 4d": 62, "O 2p": 24, "Ra 6d": 10, "the rest": 4}}, "structure": {"cell": {"a": 6.034, "c": 22.141}, "sites": [["Ra", "3a", 0, 0, 0], ["Ra", "6c", 0, 0, 0.2034], ["Tc", "6c", 0, 0, 0.4058], ["O", "6c", 0, 0, 0.324], ["O", "18h", 0.169, 0.831, 0.1015]], "relaxed_in": "r²SCAN", "starting_structure": "a guess, made by putting other elements into another crystal's structure, with its cell estimated from like compounds, by learned potentials and a fit to DFT's volumes"}, "ground_state": {"method": "r²SCAN", "program": "our DFT code", "energy_above_hull_meV_per_atom": 23, "magnetic_order": "antiferromagnetic"}, "notes_on_the_results": {"notes": ["The remaining notes are on the crystal's structure and ground state.", "Without a U, the gap in r²SCAN of a compound with moments on an open d shell can be several times too narrow."]}, "run_times": {"this_property": ["Our DFT code, r²SCAN single point with density of states, 2 runs (26 atoms, 48 k-points, 432-point k-mesh for the density of states, spin-polarised): 1.9 to 2.8 min each on 16 vCPUs (Intel Xeon).", "Of these, the runs added for the analysis of the shells (methods run: r²SCAN) used 31 vCPU-minutes.", "Of these, the runs added for the analysis of the band edges (methods run: r²SCAN) used 44 vCPU-minutes.", "A calculation may also rest on runs that weren't added for it."]}}